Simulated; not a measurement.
{"series": "Pairs of N on a site of O with a defect on a site of Mg in rock-salt MgO, at the charge +1", "what_changes": "the partner", "about": "These values are gathered from the members' own records, and the series may have further members that aren't given here. A pair of members is compared in the methods that have both. The methods disagree on it if two put it in opposite orders, each by more than any stated margin, and it's otherwise too close to tell if one is within that margin. Signs are counted likewise. A percentage is null where the mean size is within the margin. Agreement between methods doesn't show that they're right.", "quantities": [{"quantity": "the relaxation volume with the Fermi level tied to the conduction band's edge, in Å³", "methods_and_checks": ["Plane-wave PAW DFT, from supercells' stresses, with each method on its own lattice. Against measurements, and as a share of their mean size, HSE06 missed the volumes of 12 dopants in Si, Ge, GaAs and diamond by 20% on average, the pressure shifts of 16 levels in Si, Ge, GaAs and InP by 19%, and the traceless dipoles of 6 defects in Si and diamond by 26%, with every clear sign right. Most of those levels' shifts are largely the band's own. No other host was checked, and so no oxide or nitride."], "members": [{"member": "Al on a site of Mg", "HSE06": 9.6, "DD-r²SCAN": 9.8, "r²SCAN": 9.3}, {"member": "Ga on a site of Mg", "HSE06": 12.5, "DD-r²SCAN": 12.4, "r²SCAN": 12.1}, {"member": "Sc on a site of Mg", "HSE06": 17.7, "DD-r²SCAN": 18.1, "r²SCAN": 17.4}, {"member": "Ti on a site of Mg", "HSE06": 12.9, "DD-r²SCAN": 13.2, "r²SCAN": 12.7}, {"member": "a vacancy of Mg", "HSE06": 18.2, "DD-r²SCAN": 17.7, "r²SCAN": 17.1}], "agreement": {"margin": 0.7, "all methods": {"on_each_member's_sign": {"agree": 5, "disagree": 0}, "on_each_pair's_order": {"agree": 8, "disagree": 0, "too_close_to_tell": 2}}, "DD-r²SCAN against HSE06": {"on_each_member's_sign": {"agree": 5, "disagree": 0}, "on_each_pair's_order": {"agree": 8, "disagree": 0, "too_close_to_tell": 2}, "mean_difference": 0.06, "mean_absolute_difference_as_percent_of_the_mean_size": 2.1, "mean_absolute_difference_in_changes_between_members_as_percent_of_their_mean_size": 9.8}, "r²SCAN against HSE06": {"on_each_member's_sign": {"agree": 5, "disagree": 0}, "on_each_pair's_order": {"agree": 8, "disagree": 0, "too_close_to_tell": 2}, "mean_difference": -0.46, "mean_absolute_difference_as_percent_of_the_mean_size": 3.2, "mean_absolute_difference_in_changes_between_members_as_percent_of_their_mean_size": 8.5}}}]}